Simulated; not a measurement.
{"series": "Adsorption of AlMe2Cl on the hydroxylated (100) faces of Si and Ge, beyond DFT", "what_changes": "the share of Ge", "about": "These values are gathered from the members' own records, and the series may have further members that aren't given here. A pair of members is compared in the methods that have both. The methods disagree on it if two put it in opposite orders, each by more than any stated margin, and it's otherwise too close to tell if one is within that margin. Signs are counted likewise. A percentage is null where the mean size is within the margin. Agreement between methods doesn't show that they're right.", "quantities": [{"quantity": "adsorption energy, in eV", "methods_and_checks": ["Plane-wave PAW DFT, with one adsorbate in a periodic slab's cell. A learned potential proposed the poses, r²SCAN+rVV10 relaxed the best, and the other functionals took its lowest structure, which they relaxed again on metals and left as it was elsewhere, so another form may be lower in them. Each value is for the lowest structure found in which the adsorbate stays whole, counted from the clean slab and the free adsorbate, and is negative for binding. A member that reacted in every start, or in effect in its lowest structure, is missing. Reactions weren't searched for and no barrier was calculated, so a member with no remark on a lower product may be only metastable too. Members can also differ in their cell, as each one's coverage shows, and unlike surfaces in their slab's thickness and in how fully they're ended. The methods beyond DFT are single points on r²SCAN+rVV10's structures. The RPA takes the whole slab and PBEsol's orbitals, and rSE adds renormalised single excitations. A CCSD(T)-corrected value is RPA+rSE's on the slab, or failing that r²SCAN+rVV10's, plus CCSD(T)'s difference from it on a capped cluster."], "members": [{"member": "Si(100)-(2×1), with one OH and one H on each dimer, and every OH on the same side of the row", "note": "0.8 per nm²; Al bonded to the surface's O at 1.91 Å, hydrogen-bonded; counted from a metastable form of the clean slab; counted from the monomer, though its vapour can be largely dimers; in r²SCAN+rVV10 its class is unchecked against measurements; in CCSD(T) its class is unchecked against measurements", "CCSD(T)-corrected": -1.58, "RPA+rSE": -1.61, "RPA": -1.42, "r²SCAN+rVV10": -1.62, "rev-vdW-DF2": -1.49, "RPBE-D3": -1.32, "HSE06-D3": -1.65, "ωB97M-V": -1.66}, {"member": "Si₀.₅Ge₀.₅(100), with OH on each dimer's Si and H on its Ge, on alternate sides of the row", "note": "0.8 per nm²; Al bonded to the surface's O at 1.92 Å, hydrogen-bonded; counted from the monomer, though its vapour can be largely dimers; in r²SCAN+rVV10 its class is unchecked against measurements; in RPA+rSE its class is unchecked against measurements", "RPA+rSE": -1.58, "RPA": -1.42, "r²SCAN+rVV10": -1.6, "rev-vdW-DF2": -1.43, "RPBE-D3": -1.35, "HSE06-D3": -1.65, "ωB97M-V": -1.64}, {"member": "Ge(100)-(2×1), with one OH and one H on each dimer, and every OH on the same side of the row", "note": "0.8 per nm²; Al bonded to the surface's O at 1.87 Å, hydrogen-bonded; counted from the monomer, though its vapour can be largely dimers; in r²SCAN+rVV10 its class is unchecked against measurements; in RPA+rSE its class is unchecked against measurements", "RPA+rSE": -1.9, "RPA": -1.73, "r²SCAN+rVV10": -1.92, "rev-vdW-DF2": -1.76, "RPBE-D3": -1.6, "HSE06-D3": -1.94, "ωB97M-V": -1.95}], "agreement": {"margin": 0.05, "all methods": {"on_each_member's_sign": {"agree": 3, "disagree": 0}, "on_each_pair's_order": {"agree": 2, "disagree": 0, "too_close_to_tell": 1}}, "RPA against RPA+rSE": {"on_each_member's_sign": {"agree": 3, "disagree": 0}, "on_each_pair's_order": {"agree": 2, "disagree": 0, "too_close_to_tell": 1}, "mean_difference": 0.173, "mean_absolute_difference_as_percent_of_the_mean_size": 10.2, "mean_absolute_difference_in_changes_between_members_as_percent_of_their_mean_size": 9.4}, "r²SCAN+rVV10 against RPA+rSE": {"on_each_member's_sign": {"agree": 3, "disagree": 0}, "on_each_pair's_order": {"agree": 2, "disagree": 0, "too_close_to_tell": 1}, "mean_difference": -0.0167, "mean_absolute_difference_as_percent_of_the_mean_size": 1.0, "mean_absolute_difference_in_changes_between_members_as_percent_of_their_mean_size": 3.1}, "rev-vdW-DF2 against RPA+rSE": {"on_each_member's_sign": {"agree": 3, "disagree": 0}, "on_each_pair's_order": {"agree": 2, "disagree": 0, "too_close_to_tell": 1}, "mean_difference": 0.137, "mean_absolute_difference_as_percent_of_the_mean_size": 8.1, "mean_absolute_difference_in_changes_between_members_as_percent_of_their_mean_size": 9.4}, "RPBE-D3 against RPA+rSE": {"on_each_member's_sign": {"agree": 3, "disagree": 0}, "on_each_pair's_order": {"agree": 2, "disagree": 0, "too_close_to_tell": 1}, "mean_difference": 0.273, "mean_absolute_difference_as_percent_of_the_mean_size": 16.1, "mean_absolute_difference_in_changes_between_members_as_percent_of_their_mean_size": 21.9}, "HSE06-D3 against RPA+rSE": {"on_each_member's_sign": {"agree": 3, "disagree": 0}, "on_each_pair's_order": {"agree": 2, "disagree": 0, "too_close_to_tell": 1}, "mean_difference": -0.05, "mean_absolute_difference_as_percent_of_the_mean_size": 2.9, "mean_absolute_difference_in_changes_between_members_as_percent_of_their_mean_size": 9.4}, "ωB97M-V against RPA+rSE": {"on_each_member's_sign": {"agree": 3, "disagree": 0}, "on_each_pair's_order": {"agree": 2, "disagree": 0, "too_close_to_tell": 1}, "mean_difference": -0.0533, "mean_absolute_difference_as_percent_of_the_mean_size": 3.1, "mean_absolute_difference_in_changes_between_members_as_percent_of_their_mean_size": 3.1}}}]}